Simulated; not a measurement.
{"formula": "Y3VO7", "space_group": "C222_1", "property": "effective masses", "method": {"name": "r²SCAN without spin–orbit coupling or phonons, as the bare bands' conductivity masses, averaged over each edge's carriers at 300 K", "program": "The DFT code and BoltzTraP2 26.3.1", "known_error": "In our tests against HSE06 with spin–orbit coupling, r²SCAN's mean masses were 8% off for the electrons of 12 semiconductors and 13% off for the holes of nine, which were mostly too light."}, "notes": ["A carrier's mass is the harmonic mean over directions.", "The distance to the next band is the least at one k-point, among the states within 0.1 eV of the edge.", "Coordinates of k are in the reciprocal axes of the conventional cell.", "The remaining notes are on the crystal's structure and ground state.", "The gap in r²SCAN is typically 20 to 30% too narrow, by our tests."], "values": {"electron_mass_mₑ": 2.1, "electron_masses_by_direction_mₑ": {"along c": 1.1, "along b": 2.9, "along a": 4.9}, "electron_density_of_states_mass_mₑ": 2.3, "effective_density_of_conduction_states_at_300_K_per_cm3": 8.8e+19, "conduction_bottom_at": "Γ", "distance_to_the_next_conduction_band_eV": 0.09, "hole_mass_mₑ": 1.8, "hole_masses_by_direction_mₑ": {"along a": 1.0, "along c": 2.9, "along b": 3.0}, "hole_density_of_states_mass_mₑ": 2.0, "effective_density_of_valence_states_at_300_K_per_cm3": 7e+19, "valence_top_at": "zone-boundary point k = (0, 1, 0)", "distance_to_the_next_valence_band_eV": 0.13}, "structure": {"cell": {"a": 7.475, "b": 10.297, "c": 7.247}, "sites": [["Y", "4a", 0.05, 0, 0], ["Y", "8c", 0.2308, 0.2721, 0.7623], ["V", "4a", 0.5089, 0, 0], ["O", "4b", 0, 0.1292, 0.25], ["O", "4b", 0, 0.5578, 0.25], ["O", "4b", 0, 0.8596, 0.25], ["O", "8c", 0.164, 0.3763, 0.0478], ["O", "8c", 0.1975, 0.3767, 0.4792]], "relaxed_in": "r²SCAN", "starting_structure": "a guess, made by putting other elements into another crystal's structure, and relaxing or resizing it with learned potentials"}, "ground_state": {"method": "r²SCAN", "program": "dft", "energy_above_hull_meV_per_atom": 71, "magnetic_order": "none"}, "notes_on_the_results": {"notes": ["The remaining notes are on the crystal's structure and ground state.", "An estimate puts this formula's other structure higher. It rests on a stored DFT result in the DFT code's r²SCAN+rVV10, shifted by a fit to the scale of the DFT code's r²SCAN. Only the shift depends on a structure that a learned potential relaxed."]}, "run_times": {"this_property": ["r²SCAN single point with band energies, 5 runs (22 atoms, 36 k-points): from 13 s (bands at 42 k-points) to 48 s (bands at 320 k-points) on 16 vCPUs (AMD EPYC), summing to 2.7 min.", "BoltzTraP2, band interpolation and Boltzmann transport (22 atoms, 8 bands, 505 irreducible k-points): 5 s on 4 vCPUs (Intel Xeon).", "Together these used 44 vCPU-minutes."]}}